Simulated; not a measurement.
{"reaction": "Sb(N(CH3)2)3 + Cl → Sb(CH3NCH2)(N(CH3)2)2 + HCl", "what": "Abstraction in the gas: Cl takes H from C.", "about": "One reaction of two uncharged molecules in the gas. The first is a precursor for atomic layer or chemical vapour deposition, a fragment of one or the product of its earlier exchanges, and the other a co-reactant, etchant, by-product or radical that it may meet. Such reactions run where doses overlap, and are only analogues of those on a surface. The reaction was listed by rule, so the same pair may react faster in another way, and its molecules may never have been made. Each is taken as a monomer, though some, such as BH3 and many of Al's, dimerise. Formulas show which atoms are joined, and no multiple bonds.", "method": {"program": "PySCF 2.15.1, in Gaussian basis sets with density fitting. Elements beyond Kr have scalar-relativistic core potentials, and lighter ones no relativity.", "search": "The learned potential OrbMol-v2 searched each molecule's shapes, conformers and spins. It sought the path from random guesses with the bonds half made, and by drawing the free molecules together, and followed each saddle down on both sides. Isomers of one complex are taken to interconvert freely.", "structures": "The lowest few forms of each molecule and the lowest path's saddles were relaxed in ωB97X-D3(BJ), in def2-TZVP with def2-SVP on C and H. So were that path's intermediates, and the reactants' complex and the deepest one where the potential binds them by over 34 kJ/mol, in one whole spin. That functional also gave the harmonic vibrations (by finite differences), the dipoles, the Mayer bond orders and the Hirshfeld charges, whose free atoms are spherical, spin-restricted Hartree–Fock ones.", "energies": "Single points on those structures in def2-TZVPD, with no counterpoise correction. ωB97M-V is the main method, and each molecule has the spin that is lowest in it. Open shells are unrestricted, and so is a singlet saddle, pair's complex or molecule with a partly filled d shell, where ωB97X-D3(BJ) finds that lower. Those states were tested for stability only in that functional, from which the others start. The d⁰ molecules of Cr, Ru and Os were tested too, unless a doubt says otherwise, but are taken as open shells only where all four functionals prefer that by 8 kJ/mol or more, since exact exchange favours it. Other singlet molecules are restricted and untested. r²SCAN has no exact exchange, and usually puts barriers too low. Spin–orbit coupling is left out, but for the levels of free O, OH and halogen atoms, which are from separate first-order PBE0 runs in our DFT code.", "thermal_terms": "Ideal gases at 1 bar, of rigid rotors with unscaled harmonic vibrations, each in one conformer. The entropy of modes under about 100 cm⁻¹ is damped by Grimme's formula. All the methods share these terms.", "rates": "Transition-state theory from the free reactants over each saddle, with Eckart's tunnelling. That is in series with their meeting, as hard spheres 5 Å across, and with the products' parting, by detailed balance with such a meeting (or for a single product, with its falling apart at kT/h). They're forward rates, in the limit of high pressure, with any complex in a steady state. An error of 10 kJ/mol changes one eightfold at 300 °C. The shared entropies' error can be tenfold too, and isn't in the spread."}, "known_errors": ["Against measurements on small molecules, ωB97M-V missed three of our five marks. Its reaction enthalpies are off by 7 kJ/mol on average (8%) in 27 cases with no transition metal, which passed, and by 20 (24%) in 14 with one, which missed. Its 16 rates of abstraction are off threefold on average, which passed. Its 12 other rates are off twentyfold, and their changes between like cases by 106%, which missed. The worst are its only two of transition metals: Ti(NMe2)4 with NH3 is ten million times too slow, for no known reason, and Fe(CO)4 with H2, which changes spin, 20,000 times too fast. Its 20 activation energies are off by 7 kJ/mol (42%), which missed. In that order CCSD(T), which lacks that Ti case, is off by 6%, 16%, elevenfold, eightfold and 21%. Four more cases have no calculated rate. Nearly all the rates are of silanes and germanes, and none is of Mo, W, Ru, Rh or Ir, nor of an exchange between centres, a silylation, an addition to an oxo or a transfer of O.", "In 47 random cases with a rate, most of them small, a separate search from other random starts gave one over ten times higher in 1 (2%), by 300,000 times, and over ten times lower in 2.", "DFT refines only the potential's lowest saddle for a stage, unless that fails. "], "molecules": {"Sb(N(CH3)2)3": {"spin": "singlet", "reacting_bonds": ["C–H 1.11 Å, order 0.95"], "charges_e": ["Sb +0.45", "C -0.08"], "dipole_D": 0.31, "symmetry_number": 1}, "Cl": {"spin": "doublet", "dipole_D": 0.0, "symmetry_number": 1}, "Sb(CH3NCH2)(N(CH3)2)2": {"spin": "doublet", "charges_e": ["Sb +0.47"], "dipole_D": 1.38, "symmetry_number": 1}, "HCl": {"spin": "singlet", "reacting_bonds": ["Cl–H 1.28 Å, order 0.99"], "charges_e": ["Cl -0.13"], "dipole_D": 1.26, "symmetry_number": 1}}, "reaction_enthalpy_at_298_K_kJ_mol": {"ωB97M-V": -56.7, "PW6B95-D3(BJ)": -60.2, "PBE0-D3(BJ)": -60.5, "r²SCAN-D4": -69.7, "range": "13.0 kJ/mol, 21% of their mean size", "signs": "agree"}, "of_which_zero_point_kJ_mol": -18.8, "reaction_entropy_at_298_K_J_mol_K": 36.6, "ωB97M-V_reaction_free_energy_at_1_bar_kJ_mol": {"100 °C": -70.4, "200 °C": -74.3, "300 °C": -78.4, "400 °C": -82.5}, "paths": [{"whole_spin": "doublet", "tries": 88, "path": "The lowest found. A lower one may exist.", "stages": [{"no_barrier": "On the potential the free reactants can fall together into the products' complex with no barrier. ωB97X-D3(BJ) single points at 17 places on that approach, from +5 to -78 kJ/mol over those molecules in their lowest spins, show none over 4 kJ/mol, though one between two of them wouldn't show, and that functional and basis tend to bind more than ωB97M-V does."}], "lowest_complexes_found": [{"what": "the reactants' complex", "enthalpy_over_the_free_reactants_at_298_K_kJ_mol": {"ωB97M-V": -163.4, "PW6B95-D3(BJ)": -172.0, "PBE0-D3(BJ)": -172.4, "r²SCAN-D4": -188.8, "range": "25.4 kJ/mol, 15% of their mean size", "signs": "agree"}, "entropy_at_298_K_J_mol_K": -99.5, "parting": ["C–H 1.10 Å, order 0.95"], "forming": ["Cl–H 2.88 Å, order 0.00"], "other_bonds_between_the_two": ["Sb–Cl 2.43 Å, order 0.88"], "charge_on_the_first_reactants_atoms_e": 0.28, "spin_on_them": 1.0}]}], "rates": {"no_saddle": "The methods enter only by the reaction's free energy, so their agreement says nothing of the rate's error.", "°C": [100, 200, 300, 400], "log10_rate_constant_cm3_per_molecule_and_s": {"hard spheres": [-9.4, -9.4, -9.3, -9.3]}, "ωB97M-V_log10_chance_per_collision": [0.0, 0.0, 0.0, 0.0], "ωB97M-V_limited_at_300_°C_by": "the reactants' meeting, so this is only a ceiling, and the need to line up can make the real rate far lower"}, "run_times": ["search over shapes, conformers and spins, with the learned potential OrbMol-v2, 2 runs (27 to 28 atoms): 130 to 161 s each on 16 vCPUs (AMD EPYC).", "ωB97X-D3(BJ) relaxations and vibrations, and single points in four functionals, in PySCF, 2 runs (27 to 28 atoms): 1,837 to 3,752 s each on 16 vCPUs (AMD EPYC).", "ωB97X-D3(BJ) relaxations and vibrations, and single points in four functionals, in PySCF, 2 runs (1 to 2 atoms): 4 to 8 s each on 4 vCPUs (AMD EPYC).", "search over shapes, conformers and spins, with the learned potential OrbMol-v2 (2 atoms): 10 s on 4 vCPUs (AMD EPYC).", "search for a reaction's path, with the learned potential OrbMol-v2 (29 atoms): 1,088 s on 16 vCPUs (AMD EPYC).", "ωB97X-D3(BJ) single points along a path, in PySCF (29 atoms): 1,605 s on 16 vCPUs (AMD EPYC).", "ωB97X-D3(BJ) relaxation of a complex, its vibrations, and single points in four functionals, in PySCF (29 atoms): 4,520 s on 16 vCPUs (AMD EPYC)."]}